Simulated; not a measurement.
{"formula": "Hf2TiRh5", "space_group": "Pbam", "property": "plasma frequency and Fermi velocity", "method": {"name": "r²SCAN", "program": "The DFT code and BoltzTraP2 26.3.1", "known_error": "In our tests on 28 metals, its plasma frequencies missed the measured ones by 13% in the median and were mostly too high, most of all in the magnets Fe and FeSn, at 1.7 and 2.6 times the measured."}, "notes": ["BoltzTraP2 interpolated the bands from 2496 irreducible k-points. The sums over the Fermi surface are at 300 K, without spin–orbit coupling. The plasma frequency is Drude's, unscreened. All electrons are taken to have one mean free path λ, which isn't calculated. Correlations that make electrons heavier are left out."], "structure": {"cell": {"a": 5.524, "b": 10.741, "c": 4.173}, "sites": [["Hf", "4g", 0.1617, 0.3561, 0], ["Ti", "2b", 0, 0, 0.5], ["Rh", "2d", 0, 0.5, 0.5], ["Rh", "4g", 0.1788, 0.1038, 0], ["Rh", "4h", 0.0924, 0.7613, 0.5]], "relaxed_in": "r²SCAN", "starting_structure": "a guess, made by putting other elements into another crystal's structure, and relaxing or resizing it with learned potentials"}, "values": {"plasma_frequency_eV": 3.06, "rms_fermi_velocity_1e5_m_per_s": 3.42, "resistivity_times_mean_free_path_1e-16_ohm_m2": 20.6, "lowest_plasma_frequency_eV": 2.91, "highest_plasma_frequency_eV": 3.21, "resistivity_times_mean_free_path_along_best_axis_1e-16_ohm_m2": 19.4, "resistivity_times_mean_free_path_along_worst_axis_1e-16_ohm_m2": 21.9}, "ground_state": {"method": "r²SCAN", "program": "dft", "energy_above_hull_meV_per_atom": 0, "magnetic_order": "none"}, "notes_on_the_results": {"notes": ["The plasma frequency is 3.21 eV along a, 3.04 along c and 2.91 along b, with a root mean square of 3.06. On their own k-mesh, these sums have 0.47 states per eV and atom at the Fermi level.", "The resistivity times λ is 19.4 × 10⁻¹⁶ Ω m² along c, 20.6 along a and 21.9 along b, with a harmonic mean of 20.6."]}, "run_times": {"this_property": ["r²SCAN single point with band energies, 13 runs (16 atoms, 180 k-points): from 30 s (bands at 162 k-points) to 2.0 min (bands at 624 k-points) on 16 vCPUs (Intel Xeon), summing to 16 min.", "BoltzTraP2, band interpolation and Boltzmann transport, 5 runs (16 atoms, 9 bands): from 3 s (64 irreducible k-points) to 46 s (2,496 irreducible k-points) on 4 vCPUs (AMD EPYC), summing to 65 s.", "Together these used 4.3 vCPU-hours."]}}